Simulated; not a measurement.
{"material": "I4/m Nb₅Se₄(100) on P-4m2 AlGaAs₂(100) [zincblende (110)]", "family": "metals on semiconductors and insulators", "design": {"substrate": "AlGaAs2", "film": "Nb5Se4", "fit": 1}, "method": "One abrupt interface between two stoichiometric slabs in vacuum, at 0 K, with the film strained to the substrate. Indices are on the axes of each space group's standard setting. Each crystal was relaxed beforehand in r²SCAN+rVV10 in VASP. The learned potential PET-MAD ranked its faces and endings, and with D3 chose the arrangement, and but for magnetic metals and some other magnets set the film's thinning and inner displacements and each slab's far face, which DFT holds as they are. r²SCAN+rVV10 in our DFT code (PAW, 480 eV, dipole correction) relaxed up to 6 Å on each side of the interface, and the same atoms of each slab alone, for up to three pairs of endings. The values are those of the pair with the highest work of separation less the cost of its two cuts, which is the potential's less what the bare slabs gain in DFT. Band edges are those of the unstrained bulk crystals in HSE06, plus any spin–orbit shift from r²SCAN in VASP, lined up by the atoms' potentials in each slab's middle, and followed to the interface along any field there.", "check_against_measurements": {"summary": "The barriers were compared with published measurements on 249 pairs, whatever face was measured and with a pair's two barriers related by its measured gap, and were 0.45 eV off for electrons and 0.53 for holes (root mean square), with the largest misses on wide gaps. Their differences between two substrates under one metal beat predicting none, though for electrons only narrowly without the gaps of over 5 eV, but those between two metals on one substrate didn't: they were 0.44 eV off against 0.38, though 70% of those measured at 0.2 eV or more had the right sign. The works were compared with those of 62 pairs, mostly from liquid drops on ceramics or glass and then raised by 28% (the median by which the solid metals' calculated surface energies exceed their liquids' measured surface tensions), and were 0.76 J/m² too high on average, most of all on nitrides, SiC and diamond, and their differences were worse than predicting none (1.04 against 0.54 J/m²). The dipole is unchecked. Where two metals' barriers were calculated to differ by 0.65 eV or more, the measured difference was typically a third of that, so a ranking of metals is the calculation's, and may not hold in real contacts. The 25 electron barriers that were calculated at 0.6 eV or less, with 1.5 eV or more for holes, were 0.5 eV too low on average. About a fifth of the library was added after this comparison: most of its magnets, ordered alloys and semimetals, every crystal of over 24 atoms, and those with Pr, Nd or a noble gas. Eleven electron barriers with those metals, seven of them Cr's, were then 0.77 eV off, or 0.43 without Cr on BN, which was 2.2 eV too low. Three more were stopped unfinished.", "properties": {"electron barrier": {"bar": "missed, with an error in a change of substrate of 0.63 eV, against a bar of 0.40 and 1.31 for predicting no change", "least_change_taken_as_resolved": "0.65 eV"}, "hole barrier": {"bar": "missed, with an error in a change of substrate of 0.80 eV, against a bar of 0.40 and 1.71 for predicting no change", "least_change_taken_as_resolved": "0.8 eV"}}, "failed": {"a barrier's change between two metals on one substrate": "an error of 0.44 eV, against a bar of 0.40 and 0.38 for predicting no change", "work of separation": "an error in a change of 1.04 J/m², against a bar of 0.45 and 0.54 for predicting no change"}}, "known_limit": "Against measurements of liquid metals on crystals with a gap, this method's works of separation did worse than predicting no change. They are those of ideal, clean faces, and can be many times the measured ones, above all on diamond, SiC and nitrides.", "warnings": ["Under this face, AlGaAs₂'s ordered cell has planes with unlike shares of Ga and Al, where a random alloy's are alike. So its bare levels and the values belong to this ordering and ending, and needn't be the alloy's.", "AlGaAs₂ is a small ordered cell, which stands for a crystal whose mixed atoms are usually disordered. Its gap and band edges may differ from a random one's by a few tenths of an eV.", "Nothing tests how far the two crystals would react in time, or whether this interface could be grown. Other faces, endings or oxygen contents can give very different values."], "substrate": {"formula": "AlGaAs2", "space_group": "P-4m2", "lattice_lengths_A": [3.996, 3.996, 5.672], "face": "(100)", "cells_in_the_ending": 1, "outer_planes_before_relaxing": "AlAs, GaAs at 2.0 Å", "on_the_relaxed_bare_face": "each element's outermost atom lies at a depth of 0.0 Å for As, 0.7 Å for Al and 2.1 Å for Ga", "hse06_gap_eV": 1.75, "r2scan_rvv10_gap_without_spin_orbit_coupling_eV": 1.46, "spin_orbit_coupling_included": true, "bare_ionisation_energy_eV": 5.41, "bare_electron_affinity_eV": 3.66}, "film": {"formula": "Nb5Se4", "space_group": "I4/m", "lattice_lengths_A": [9.904, 9.904, 3.444], "face": "(100)", "cells_in_the_ending": 1, "outer_planes_before_relaxing": "Se, Nb at 0.9 Å, Nb at 1.5 Å, Se at 2.2 Å", "on_the_relaxed_bare_face": "each element's outermost atom lies at a depth of 0.0 Å for Se and 1.3 Å for Nb", "note": "The lattice lengths are the unstrained crystal's, and the bare levels the strained film's.", "bare_work_function_eV": 4.1}, "fit": "2 cells of Nb₅Se₄(100) on 3 of AlGaAs₂(100), with [001] along [011], in 68.0 Å² and 126 atoms; the film is strained by +0.7% and −1.1% in the plane and +0.1% along its normal", "values": {"electron_barrier_eV": 1.01, "hole_barrier_eV": 0.74, "work_of_separation_J_per_m2": 0.41, "shortest_distance_across_A": 2.46, "interface_dipole_eV": -0.58}, "standard_errors": {}, "definitions": {"electron_barrier_eV": "The substrate's conduction edge less the Fermi level.", "hole_barrier_eV": "The Fermi level less the substrate's valence edge.", "work_of_separation_J_per_m2": "The energy to part the interface into two relaxed slabs, with the film still strained.", "shortest_distance_across_A": "The shortest distance between an atom of the substrate and one of the film.", "interface_dipole_eV": "How far joining raises the film's levels against the substrate's, from where a common vacuum level puts them."}, "search": ["the learned potential PET-MAD, with D3's dispersion, relaxed 32 placings of 2 pairs of endings, and has a work of separation of 0.45 J/m² for this one", "AlGaAs₂ ends, before relaxing and in one cell of its face, in AlAs, GaAs at 2.0 Å", "Nb₅Se₄ ends, before relaxing and in one cell of its face, in Se, Nb at 0.9 Å, Nb at 1.5 Å, Se at 2.2 Å", "AlGaAs₂'s indices are on its ordered cell's axes, and its (100) is the (110) face of its parent zincblende"], "other_endings": ["in the same DFT with AlGaAs₂ ending in GaAs, AlAs at 2.0 Å, which ranks 0.02 J/m² behind: electron barrier 1.11 eV, hole barrier 0.64 eV, dipole −0.77 eV and work of separation 0.40 J/m², with a bare ionisation energy of 5.51 eV for AlGaAs₂ and Se–As nearest across (its joined cell's furthest atom, of As, moved 0.57 Å)"], "bonding": "shortest distance across 2.46 Å (Se–Al, the film's atom first); contacts within 1.17 times their covalent radii and 0.7 Å of both atoms' shortest: Se–Al 1.5 per nm² at 2.46 Å, Se–As 1.5 per nm² at 2.54 Å, Nb–As 1.5 per nm² at 2.83 Å, Nb–Al 1.5 per nm² at 2.87 Å", "structure": {"cell_A": [[3.996, 5.672, 0.0], [-7.992, 5.672, 0.0], [0.0, 0.0, 53.76]], "symbols": "Ga As Al As Ga As Al As Ga As Al As Ga As Al As Ga As Al As Ga As Al As Ga As Al As Ga As Al As Ga As Al As Ga As Al As Ga As Al As Ga As Al As Ga As Al As Ga As Al As Ga As Al As Ga As Al As Ga As Al As Ga As Al As Se Nb Nb Se Nb Se Nb Nb Se Se Nb Nb Se Nb Se Nb Nb Se Se Nb Nb Se Nb Se Nb Nb Se Se Nb Nb Se Nb Se Nb Nb Se Se Nb Nb Se Nb Se Nb Nb Se Se Nb Nb Se Nb Se Nb Nb Se", "substrate_atoms": 72, "positions_from_the_learned_potential_A": [[-4.0, 5.25, 7.52], [-2.0, 9.75, 6.83], [-2.0, 8.52, 8.96], [-4.0, 7.1, 9.08], [-3.99, 5.65, 11.08], [-2.0, 9.89, 11.03], [-2.0, 8.51, 13.06], [-4.0, 7.09, 13.06], [-4.0, 5.67, 15.05], [-2.0, 9.92, 15.05], [-2.0, 8.51, 17.05], [-4.0, 7.09, 17.05], [-4.0, 5.67, 19.05], [-2.0, 9.92, 19.05], [-2.0, 8.51, 21.05], [-4.0, 7.09, 21.05], [-4.0, 5.67, 23.05], [-2.0, 9.92, 23.05], [-1.98, 8.48, 25.03], [-4.0, 7.09, 25.07], [-3.99, 5.75, 27.16], [-1.95, 9.86, 27.07], [-2.06, 8.11, 28.77], [-4.07, 6.9, 29.37], [-4.0, 10.93, 7.52], [1.99, 4.08, 6.83], [2.0, 2.85, 8.96], [-0.0, 1.43, 9.08], [-3.99, 11.33, 11.08], [2.0, 4.22, 11.03], [2.0, 2.84, 13.06], [-0.0, 1.42, 13.06], [0.0, 0.0, 15.05], [2.0, 4.25, 15.05], [2.0, 2.84, 17.05], [-0.0, 1.42, 17.05], [0.0, 0.0, 19.05], [2.0, 4.25, 19.05], [2.0, 2.84, 21.05], [-0.0, 1.42, 21.05], [0.0, 0.0, 23.05], [2.0, 4.25, 23.05], [-6.01, 8.47, 24.98], [-0.02, 1.42, 25.01], [-4.0, 11.14, 26.85], [1.94, 4.23, 26.93], [-5.94, 8.29, 28.71], [-0.12, 1.49, 28.51], [-0.0, 5.25, 7.52], [-2.0, 4.08, 6.83], [-2.0, 2.85, 8.96], [-0.0, 7.1, 9.08], [0.0, 5.65, 11.08], [-2.0, 4.22, 11.03], [-2.0, 2.84, 13.06], [-0.0, 7.09, 13.06], [-0.0, 5.67, 15.05], [-2.0, 4.25, 15.05], [-2.0, 2.84, 17.05], [-0.0, 7.09, 17.05], [-0.0, 5.67, 19.05], [-2.0, 4.25, 19.05], [-2.0, 2.84, 21.05], [-0.0, 7.09, 21.05], [-0.0, 5.67, 23.05], [-2.0, 4.25, 23.05], [-2.01, 2.89, 25.09], [0.02, 7.1, 25.08], [-0.0, 5.76, 27.17], [-2.0, 4.35, 27.09], [-1.99, 3.02, 29.15], [0.07, 7.11, 29.3], [-1.96, 1.91, 46.93], [0.33, 2.42, 45.56], [-1.7, 3.85, 45.06], [-5.24, 8.5, 44.34], [0.63, 4.32, 43.55], [-3.59, 3.06, 43.26], [1.19, 1.8, 42.39], [-1.45, 3.67, 41.77], [-4.81, 6.05, 41.55], [1.05, 4.03, 40.85], [-2.34, 6.43, 40.71], [-4.93, 8.26, 40.01], [-2.1, 4.14, 39.33], [-4.36, 5.73, 38.76], [-6.62, 7.33, 38.19], [-1.8, 6.05, 37.5], [-4.36, 7.85, 36.83], [-1.82, 1.8, 36.63], [-3.9, 5.4, 35.96], [0.64, 2.1, 35.75], [-1.92, 4.0, 35.07], [-5.12, 8.4, 34.42], [0.64, 4.34, 33.95], [-3.5, 2.97, 33.11], [1.15, 2.03, 32.59], [-1.09, 3.4, 31.92], [1.27, 3.86, 30.68], [0.03, 4.75, 46.93], [2.32, 5.25, 45.56], [0.3, 6.68, 45.06], [-7.24, 5.67, 44.34], [-1.37, 1.48, 43.55], [-1.59, 5.9, 43.26], [3.19, 4.64, 42.39], [0.55, 6.51, 41.77], [-2.81, 8.89, 41.55], [-0.95, 1.19, 40.85], [-4.34, 3.6, 40.71], [-6.93, 5.42, 40.01], [-0.1, 6.98, 39.33], [-2.36, 8.57, 38.76], [-4.62, 10.16, 38.19], [-3.8, 3.21, 37.5], [-6.38, 5.04, 36.79], [0.21, 4.6, 36.65], [-1.9, 8.25, 35.96], [2.72, 5.04, 35.76], [0.07, 6.83, 35.06], [-7.09, 5.54, 34.24], [-1.35, 1.44, 33.88], [-1.5, 5.82, 33.09], [2.96, 4.59, 32.58], [0.91, 6.23, 31.85], [-0.56, 0.93, 30.93]], "relaxed_positions_A": [[-4.0, 5.25, 7.52], [-2.0, 9.75, 6.83], [-2.0, 8.52, 8.96], [-4.0, 7.1, 9.08], [-3.99, 5.65, 11.08], [-2.0, 9.89, 11.03], [-2.0, 8.51, 13.06], [-4.0, 7.09, 13.06], [-4.0, 5.67, 15.05], [-2.0, 9.92, 15.05], [-2.0, 8.51, 17.05], [-4.0, 7.09, 17.05], [-4.0, 5.67, 19.05], [-2.0, 9.92, 19.05], [-2.0, 8.51, 21.05], [-4.0, 7.09, 21.05], [-4.0, 5.67, 23.05], [-2.0, 9.92, 23.05], [-1.98, 8.49, 25.04], [-4.01, 7.08, 25.07], [-3.99, 5.72, 27.14], [-1.96, 9.87, 27.08], [-2.05, 8.08, 28.75], [-4.05, 6.88, 29.35], [-4.0, 10.93, 7.52], [1.99, 4.08, 6.83], [2.0, 2.85, 8.96], [-0.0, 1.43, 9.08], [-3.99, 11.33, 11.08], [2.0, 4.22, 11.03], [2.0, 2.84, 13.06], [0.0, 1.42, 13.06], [0.0, 0.0, 15.05], [2.0, 4.25, 15.05], [2.0, 2.84, 17.05], [0.0, 1.42, 17.05], [0.0, 0.0, 19.05], [2.0, 4.25, 19.05], [2.0, 2.84, 21.05], [0.0, 1.42, 21.05], [0.0, 0.0, 23.05], [2.0, 4.25, 23.05], [-6.02, 8.48, 24.99], [-0.02, 1.4, 25.02], [-4.01, 11.17, 26.9], [1.93, 4.24, 26.95], [-5.92, 8.28, 28.72], [-0.13, 1.55, 28.55], [-0.0, 5.25, 7.52], [-2.0, 4.08, 6.83], [-2.0, 2.85, 8.96], [-0.0, 7.1, 9.08], [0.0, 5.65, 11.08], [-2.0, 4.22, 11.03], [-2.0, 2.84, 13.06], [0.0, 7.09, 13.06], [0.0, 5.67, 15.05], [-2.0, 4.25, 15.05], [-2.0, 2.84, 17.05], [0.0, 7.09, 17.05], [0.0, 5.67, 19.05], [-2.0, 4.25, 19.05], [-2.0, 2.84, 21.05], [0.0, 7.09, 21.05], [0.0, 5.67, 23.05], [-2.0, 4.25, 23.05], [-2.0, 2.87, 25.08], [0.02, 7.09, 25.08], [-0.01, 5.76, 27.18], [-2.0, 4.32, 27.07], [-2.02, 3.1, 29.23], [0.08, 7.1, 29.31], [-1.97, 1.92, 46.99], [0.32, 2.43, 45.62], [-1.71, 3.86, 45.12], [-5.25, 8.51, 44.4], [0.62, 4.33, 43.61], [-3.6, 3.07, 43.32], [1.18, 1.81, 42.45], [-1.46, 3.68, 41.83], [-4.82, 6.06, 41.61], [1.04, 4.04, 40.91], [-2.35, 6.45, 40.77], [-4.94, 8.27, 40.07], [-2.11, 4.16, 39.39], [-4.37, 5.75, 38.82], [-6.63, 7.34, 38.25], [-1.81, 6.06, 37.56], [-4.35, 7.86, 36.88], [-1.83, 1.81, 36.64], [-3.88, 5.4, 35.98], [0.68, 2.15, 35.78], [-1.92, 3.98, 35.07], [-5.05, 8.36, 34.42], [0.66, 4.33, 33.96], [-3.47, 2.97, 33.05], [1.13, 2.0, 32.63], [-1.06, 3.44, 31.91], [1.37, 3.82, 30.74], [0.03, 4.76, 46.99], [2.32, 5.27, 45.62], [0.29, 6.69, 45.12], [-7.25, 5.68, 44.4], [-1.38, 1.5, 43.61], [-1.6, 5.91, 43.32], [3.18, 4.65, 42.45], [0.54, 6.52, 41.83], [-2.82, 8.9, 41.61], [-0.96, 1.21, 40.91], [-4.35, 3.61, 40.77], [-6.93, 5.43, 40.07], [-0.11, 6.99, 39.39], [-2.37, 8.58, 38.82], [-4.63, 10.18, 38.25], [-3.8, 3.22, 37.56], [-6.36, 5.03, 36.87], [0.17, 4.65, 36.66], [-1.88, 8.24, 35.98], [2.69, 5.0, 35.79], [0.09, 6.85, 35.05], [-7.06, 5.53, 34.32], [-1.33, 1.45, 33.91], [-1.49, 5.83, 33.07], [3.0, 4.62, 32.64], [0.9, 6.21, 31.88], [-0.57, 0.94, 30.97]], "largest_force_eV_per_A": 0.031}, "run_times": ["structure search with the learned potential PET-MAD and D3 (126 atoms): 193 s on 16 vCPUs (AMD EPYC).", "r²SCAN+rVV10 potentials and edges of a bulk crystal in our DFT code (4 atoms): 7 s on 16 vCPUs (Intel Xeon).", "HSE06 band edges of a bulk crystal in our DFT code (4 atoms): 9 s on 16 vCPUs (AMD EPYC).", "r²SCAN+rVV10 relaxation of a slab in our DFT code, 5 runs (54 to 126 atoms): 60 to 285 s each on 16 vCPUs (AMD EPYC, Intel Xeon).", "r²SCAN+rVV10 single point of a slab in our DFT code, 2 runs (126 atoms): 174 to 254 s each on 60 vCPUs (AMD EPYC, Intel Xeon).", "r²SCAN+rVV10 single point of a slab in our DFT code, 3 runs (54 to 72 atoms): 85 to 256 s each on 16 vCPUs (Intel Xeon)."]}